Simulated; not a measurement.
{"formula": "Fr2SbCl5", "space_group": "I4mm", "property": "Bader charges", "method": {"name": "r²SCAN+rVV10, with Bader's analysis of the density", "program": "our DFT code", "known_error": "In our tests on over 100 crystals, our DFT code's and VASP's mean charges of an element differed by 0.01 e in the median, and by about 0.3 e at most, in perchlorates, where our DFT code's match a calculation with all the electrons."}, "notes": ["Sites are numbered by element in the order of the structure's list, and are given only where an element's atoms differ by 0.05 e or more.", "A Bader charge is not an oxidation state: in a salt it's usually smaller, and in an alloy it also counts how the atoms share the space.", "Our own script averages the atoms' charges, and gives any maximum of the density on a bond between two like atoms of a non-metal or metalloid to those atoms.", "The values leave out spin–orbit coupling.", "The remaining notes are on the crystal's structure and ground state.", "Nearly all the compounds of Fr from which the hull is built are copies of like elements' compounds, so a missing competing phase is likelier than usual.", "The gap of a halide in r²SCAN+rVV10 is typically 25 to 35% too narrow, by our tests."], "structure": {"cell": {"a": 7.753, "c": 9.483}, "sites": [["Fr", "4b", 0, 0.5, 0], ["Sb", "2a", 0, 0, 0.2369], ["Cl", "2a", 0, 0, 0.4884], ["Cl", "8c", 0.2391, 0.2391, 0.2517]], "relaxed_in": "r²SCAN+rVV10", "starting_structure": "a guess, made by putting other elements into another crystal's structure, with its cell estimated from like compounds, by learned potentials and a fit to DFT's volumes"}, "values": {"mean_charges_e": {"Fr": 0.88, "Sb": 1.62, "Cl": -0.68}, "charges_of_unlike_sites_e": {"Cl1": -0.57, "Cl2": -0.7}, "mean_basin_volumes_Å3": {"Fr": 41.5, "Sb": 23.1, "Cl": 33.1}}, "ground_state": {"method": "r²SCAN+rVV10", "program": "our DFT code", "energy_above_hull_meV_per_atom": 21, "magnetic_order": "none"}, "notes_on_the_results": {"notes": ["The basins leave out 5% of the cell, where the density is under 0.001 electrons per bohr³."]}, "run_times": {"this_property": ["Our DFT code, r²SCAN+rVV10 single point with Bader charges (8 atoms, 5×5×5 k-mesh): 48 s on 4 vCPUs (Intel Xeon)."]}}